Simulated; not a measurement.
{"subject": "Segregation of Si to the (20-21)[1-210] symmetric tilt boundary of Ru (hcp)", "series": ["Guests at the (20-21)[1-210] symmetric tilt boundary of Ru (hcp), in which the guest changes", "Si at the grain boundaries of Ru (hcp), in which the boundary changes", "Si at the (20-21)[1-210] symmetric tilt boundary of hcp metals, in which the host changes"], "method": "Plane-wave PAW r²SCAN, at a cutoff of 450 eV, with no spin–orbit coupling, zero-point energy or entropy. The periodic cell has 132 sites and one guest for every 0.72 nm² of the boundary, 8.1 Å from its images. Its size is fixed, and its second boundary, whose atoms are held, is 12.5 Å away. The learned potential PET-MAD proposed forms at the boundary from 63 starts. r²SCAN relaxed 7 of those forms, mostly the likeliest to be lowest. The perfect crystal, in a cell of 96 sites, was searched likewise. The starts had the guest both on sites and in holes, and an atom that it replaces goes to the perfect crystal. A guest beside a vacancy wasn't tried, and a large one may lie lower there. Relaxations ran to 0.015 eV/Å, looser than the program's default, on 5 k-points with a Gaussian smearing of 0.25 eV. Each energy is a single point on 33 k-points, at a smearing of 0.15 eV, with a search for lower electronic states, extrapolated to no smearing. In those the program solves a few k-points and interpolates to the rest, which isn't its default, and the search's trials take a coarser mesh. The other cells' meshes are about as dense. The other methods are such single points on r²SCAN's lowest structures, scaled to their own volume of Ru: PBEsol (360 eV, lengths × 0.9954) and RPBE (360 eV, lengths × 1.0116). Neighbours are an element's atoms up to 1.25 times as far as its nearest. A segregation energy is a form's energy less that of the guest's lowest form in the perfect crystal, so a negative one means that the boundary binds it. Whether the guest would dissolve or precipitate isn't tested.", "known_errors": "In our tests on 14 cases in metals, twice the area moved the lowest segregation energy by 0.04 eV on average (6% of the mean size, and at most 0.20 eV), and the change in the work of separation by 0.05 eV on average (5% of the mean size, and at most 0.39 eV). Harder searches on other potentials found a form over 0.05 eV lower, in the bulk or at the boundary, in none of 40 random cases, and on the faces in 1 of 40.", "lab_check": "This sort missed its lab check, of segregation energies in metals. Differences between guests' enthalpies in one metal were off by 0.43 eV, or 139% of their measured size. The median of three of our higher-energy boundaries stood for a polycrystal. Ours is the lowest site's energy at 0 K, while a measurement is made hot, and averages over many sites.", "clean_boundary": {"method": "r²SCAN", "crystal": "hcp", "disorientation_deg": 30.73, "energy_J_m2": 1.03, "excess_volume_A": 0.12, "work_of_separation_J_m2": 5.5, "roomiest_hole_radius_A": 2.03, "roomiest_hole_radius_in_the_bulk_A": 1.89, "repeat_in_coincidence_cells": 1, "found_by": "A search of 1,447 trials on interatomic potentials, ranked by the learned PET-MAD, varied the grains' slide, the boundary's number of atoms and its repeat, at the crystal's composition. r²SCAN relaxed the lowest candidates, and this is the lowest of those that ended soundly, or the simplest that ties with it."}, "in_the_perfect_crystal": [{"form": "in place of Ru", "r²SCAN": {"site_without_the_guest": {"neighbours": "12 Ru at a mean 2.67 Å", "Voronoi_volume_A3": 13.5}, "guest_to_neighbours_A": {"Ru": [2.64, 2.64, 2.64, 2.64, 2.64, 2.64, 2.71, 2.71, 2.71, 2.71, 2.71, 2.71]}, "guest_Voronoi_volume_A3": 13.5, "largest_move_of_the_host_A": 0.02, "guest_Bader_charge_e": 0.35}}], "at_the_boundary": [{"form": "in place of Ru, 1.2 Å from the plane", "such_places_per_nm2": 8.37, "r²SCAN": {"site_without_the_guest": {"neighbours": "10 Ru at a mean 2.62 Å", "Voronoi_volume_A3": 13.9}, "guest_to_neighbours_A": {"Ru": [2.4, 2.49, 2.49, 2.51, 2.52, 2.63, 2.63, 2.75, 2.75, 2.76]}, "guest_Voronoi_volume_A3": 13.3, "largest_move_of_the_host_A": 0.17, "guest_Bader_charge_e": 0.47, "segregation_energy_eV": -0.66}}, {"form": "in place of Ru, on the plane", "such_places_per_nm2": 4.18, "r²SCAN": {"site_without_the_guest": {"neighbours": "12 Ru at a mean 2.66 Å", "Voronoi_volume_A3": 13.4}, "guest_to_neighbours_A": {"Ru": [2.57, 2.57, 2.63, 2.63, 2.63, 2.63, 2.67, 2.67, 2.67, 2.67, 2.79, 2.8]}, "guest_Voronoi_volume_A3": 13.3, "largest_move_of_the_host_A": 0.09, "guest_Bader_charge_e": 0.37, "segregation_energy_eV": -0.39}}, {"form": "in place of Ru, 1.3 Å from the plane", "such_places_per_nm2": 8.37, "r²SCAN": {"site_without_the_guest": {"neighbours": "11 Ru at a mean 2.65 Å", "Voronoi_volume_A3": 13.9}, "guest_to_neighbours_A": {"Ru": [2.6, 2.61, 2.63, 2.64, 2.64, 2.64, 2.66, 2.67, 2.67, 2.7, 2.71]}, "guest_Voronoi_volume_A3": 13.8, "largest_move_of_the_host_A": 0.05, "guest_Bader_charge_e": 0.3, "segregation_energy_eV": -0.38}}, {"form": "in place of Ru, on the plane (the roomiest site)", "such_places_per_nm2": 4.18, "r²SCAN": {"site_without_the_guest": {"neighbours": "12 Ru at a mean 2.73 Å", "Voronoi_volume_A3": 14.7}, "guest_to_neighbours_A": {"Ru": [2.64, 2.64, 2.68, 2.69, 2.73, 2.73, 2.75, 2.76, 2.81, 2.81, 2.81, 2.81]}, "guest_Voronoi_volume_A3": 14.7, "largest_move_of_the_host_A": 0.04, "guest_Bader_charge_e": 0.27, "segregation_energy_eV": -0.34}}, {"form": "in place of Ru, 2.2 Å from the plane", "such_places_per_nm2": 8.37, "r²SCAN": {"site_without_the_guest": {"neighbours": "12 Ru at a mean 2.67 Å", "Voronoi_volume_A3": 13.5}, "guest_to_neighbours_A": {"Ru": [2.59, 2.59, 2.65, 2.65, 2.65, 2.65, 2.66, 2.68, 2.68, 2.75, 2.75, 2.8]}, "guest_Voronoi_volume_A3": 13.5, "largest_move_of_the_host_A": 0.05, "guest_Bader_charge_e": 0.34, "segregation_energy_eV": -0.25}}, {"form": "in place of Ru, 3.4 Å from the plane (the tightest site)", "such_places_per_nm2": 8.37, "r²SCAN": {"site_without_the_guest": {"neighbours": "12 Ru at a mean 2.66 Å", "Voronoi_volume_A3": 13.3}, "guest_to_neighbours_A": {"Ru": [2.58, 2.58, 2.6, 2.6, 2.64, 2.64, 2.66, 2.69, 2.69, 2.74, 2.74, 2.75]}, "guest_Voronoi_volume_A3": 13.3, "largest_move_of_the_host_A": 0.06, "guest_Bader_charge_e": 0.36, "segregation_energy_eV": -0.19}}], "lowest_form": {"segregation_energy_eV": {"r²SCAN": -0.66, "PBEsol": -0.68, "RPBE": -0.64}, "agreement": "The methods agree on the sign. In r²SCAN, PBEsol and RPBE the boundary binds the guest. They span 0.04 eV, or 6% of the largest."}, "cohesion": {"method": "The cell is parted at the weakest cut that was found for the clean boundary (others may be as weak) by 13 Å of vacuum, with a dipole correction, and relaxed. The change in the work of separation is the guest's energy on the faces less that in its lowest form at the boundary (Rice and Wang's measure), so a positive one strengthens it and a negative one embrittles it. This is ideal brittle parting, with no plasticity, and it matters only as far as the guest gathers there. r²SCAN relaxed 3 of the potential's forms on the faces.", "lab_check": "This sort passed its lab check, of the sign of a guest's effect on cohesion in metals. Most of those measurements are loose, and the size of the change is unchecked.", "doubts": ["Some of these results are doubtful; see the notes after them."], "with_the_guest_in_its_lowest_form_on_or_just_under_either_face": {"form": "in place of Ru, 0.1 Å beneath the outermost plane of a face", "r²SCAN": {"site_without_the_guest": {"neighbours": "8 Ru at a mean 2.63 Å"}, "guest_to_neighbours_A": {"Ru": [2.53, 2.53, 2.53, 2.54, 2.55, 2.56, 2.76, 2.76]}, "largest_move_of_the_host_A": 0.07, "guest_Bader_charge_e": 0.24, "change_in_work_function_eV": -0.04, "segregation_energy_eV": -1.58}, "change_in_work_of_separation_eV_per_guest": {"r²SCAN": -0.92, "PBEsol": -0.9, "RPBE": -0.78}, "at_this_coverage": {"r²SCAN": {"J_m2": -0.21, "percent_of_the_clean_work": -3.7}}, "agreement": "The methods agree on the sign. In r²SCAN, PBEsol and RPBE it lowers the work of separation of the boundary. They span 0.14 eV, or 15% of the largest."}, "with_the_guest_left_where_that_cut_finds_it": "the same form", "notes_on_the_results": {"doubts": ["In r²SCAN, on the faces, the cell without the guest is magnetic, which may be an artefact."]}}, "structure": {"about": "The lowest form at the boundary, relaxed in r²SCAN, in Å, from the guest outwards. The boundary is normal to z.", "cell": [[8.112, 0.0, 0.0], [-4.056, 8.84, 0.0], [0.0, 0.0, 25.071]], "atoms": "Si 0.00 0.00 0.00; Ru 0.00 -0.10 2.40; Ru -1.36 1.84 -0.98; Ru 1.36 1.85 -0.98; Ru -1.35 -0.64 -2.02; Ru 1.35 -0.64 -2.02; Ru 1.33 -2.27 0.08; Ru -1.33 -2.27 0.07; Ru -2.74 -0.03 0.21; Ru 2.74 -0.03 0.21; Ru 0.00 2.39 1.37; Ru 0.00 1.22 -3.28; Ru 0.00 -2.91 -2.14; Ru -2.73 -0.06 2.56; Ru 2.74 -0.06 2.56; Ru -1.36 -2.31 2.72; Ru 1.36 -2.31 2.72; Ru -2.71 2.43 1.38; Ru 2.71 2.43 1.38; Ru 0.00 4.06 -0.81; Ru -1.33 1.79 3.71; Ru 1.34 1.79 3.71; Ru 0.00 -4.15 1.38; Ru 0.00 -1.27 -4.24; Ru -2.70 1.22 -3.28; Ru 2.70 1.22 -3.28; Ru -2.70 -2.91 -2.13; Ru 2.71 -2.91 -2.13; Ru 4.06 -0.63 -2.00; Ru -4.06 1.85 -1.00; Ru 4.06 -2.28 0.05; Ru -1.35 3.47 -3.10; Ru 1.35 3.47 -3.10; Ru -1.35 -0.65 4.73; Ru 1.35 -0.65 4.74; Ru -2.71 4.09 -0.82; Ru 2.70 -4.15 1.38; Ru -2.70 -1.27 -4.23; Ru 2.71 -1.27 -4.23; Ru 0.00 4.05 3.57; Ru 4.06 -2.31 2.71; Ru 0.00 -2.94 4.89; Ru -1.35 0.59 -5.54; Ru 1.35 0.59 -5.54; Ru -4.05 1.80 3.75; Ru -1.35 -3.53 -4.43; Ru 1.35 -3.53 -4.43; Ru -2.70 4.04 3.59; Ru 0.00 2.85 -5.35; Ru 0.00 1.19 6.02; Ru -4.05 3.47 -3.10; Ru 4.06 -0.66 4.77; Ru -2.70 -2.94 4.90; Ru 2.71 -2.94 4.90; Ru -2.70 2.85 -5.35; Ru 2.71 2.85 -5.35; Ru -2.70 1.19 6.03; Ru 2.70 1.19 6.03; Ru -5.40 4.09 -0.82; Ru -4.06 0.59 -5.54; Ru -1.35 -1.90 -6.50; Ru 1.36 -1.90 -6.50; Ru -1.35 3.44 5.85; Ru 1.35 3.44 5.85; Ru 5.42 -4.14 1.38; Ru 4.06 -3.54 -4.42; Ru 0.00 -1.29 6.99; Ru -2.69 -1.29 6.98; Ru 2.70 -1.29 6.98; Ru -5.41 4.04 3.59; Ru 0.00 -0.05 -7.77; Ru 0.00 -4.15 -6.67; Ru 4.06 -1.90 -6.49; Ru -4.05 3.44 5.86; Ru -1.35 2.23 -7.64; Ru 1.35 2.23 -7.64; Ru -1.35 -3.55 7.18; Ru 1.35 -3.55 7.18; Ru -2.70 -0.05 -7.77; Ru 2.71 -0.05 -7.77; Ru 2.71 -4.15 -6.67; Ru -1.35 0.57 8.29; Ru 1.35 0.57 8.29; Ru 0.00 2.83 8.10; Ru -4.05 2.23 -7.64; Ru 4.06 -3.56 7.18; Ru -2.70 2.83 8.10; Ru 2.71 2.83 8.10; Ru 0.00 -2.52 -8.79; Ru -4.06 0.57 8.29; Ru -2.70 -2.52 -8.79; Ru 2.71 -2.52 -8.79; Ru -1.35 -1.91 9.25; Ru 1.36 -1.91 9.25; Ru 5.41 -4.15 -6.67; Ru 0.00 4.08 -8.96; Ru 0.00 1.58 -9.83; Ru -1.35 -0.66 -9.99; Ru 1.36 -0.66 -9.99; Ru -2.71 4.07 -8.95; Ru 4.06 -1.91 9.25; Ru 0.00 -4.17 9.43; Ru -2.70 1.58 -9.83; Ru 2.71 1.58 -9.83; Ru 0.00 -0.06 10.52; Ru 2.71 -4.17 9.42; Ru -1.35 2.22 10.39; Ru 1.35 2.22 10.39; Ru 4.06 -0.66 -9.99; Ru -2.70 -0.06 10.52; Ru 2.71 -0.06 10.52; Ru -5.41 4.07 -8.95; Ru -4.05 2.22 10.39; Ru 5.41 -4.16 9.43; Ru -1.35 -3.12 -11.16; Ru 1.36 -3.12 -11.16; Ru -1.35 3.45 -11.16; Ru 1.36 3.45 -11.16; Ru 0.00 -2.53 11.54; Ru -2.70 -2.53 11.54; Ru 2.71 -2.52 11.54; Ru 4.06 -3.12 -11.16; Ru -4.05 3.45 -11.16; Ru 0.00 4.07 11.70; Ru -1.35 -0.66 -12.34; Ru 1.36 -0.66 -12.34; Ru 0.00 1.58 -12.49; Ru -2.70 4.07 11.70; Ru -2.70 1.58 -12.49; Ru 2.71 1.58 -12.49; Ru 4.06 -0.66 -12.34; Ru -5.41 4.07 11.70"}, "run_times": ["relaxations with the learned potential PET-MAD, which propose the guest's sites, 3 runs (96 to 132 atoms): 144 to 170 s each on 16 vCPUs (AMD EPYC).", "r²SCAN relaxation, 12 runs (96 to 133 atoms): 79 to 558 s each on 8 vCPUs (AMD EPYC).", "r²SCAN single point, with a search for lower electronic states, in the DFT code, 2 runs (96 atoms): 659 to 755 s each on 8 vCPUs (AMD EPYC).", "PBEsol stresses of the perfect crystal, for its lattice, in the DFT code (2 atoms): 13 s on 16 vCPUs (AMD EPYC).", "PBEsol single point, with a search for lower electronic states, in the DFT code, 2 runs (96 atoms): 295 to 334 s each on 8 vCPUs (AMD EPYC).", "RPBE stresses of the perfect crystal, for its lattice, in the DFT code (2 atoms): 13 s on 16 vCPUs (AMD EPYC).", "RPBE single point, with a search for lower electronic states, in the DFT code, 2 runs (96 atoms): 255 to 441 s each on 8 vCPUs (AMD EPYC).", "r²SCAN single point, with a search for lower electronic states, in the DFT code, 7 runs (132 atoms): 798 to 2,179 s each on 16 vCPUs (AMD EPYC, AMD EPYC 9755, Intel Xeon).", "PBEsol single point, with a search for lower electronic states, in the DFT code (132 atoms): 417 s on 16 vCPUs (AMD EPYC).", "PBEsol single point, with a search for lower electronic states, in the DFT code, 2 runs (132 atoms): 21 to 32 s each on one H200.", "RPBE single point, with a search for lower electronic states, in the DFT code (132 atoms): 452 s on 16 vCPUs (AMD EPYC).", "RPBE single point, with a search for lower electronic states, in the DFT code, 2 runs (132 atoms): 25 to 38 s each on one H200.", "r²SCAN relaxation, 5 runs (132 to 133 atoms): 428 to 1,039 s each on 16 vCPUs (AMD EPYC, AMD EPYC 9755).", "r²SCAN single point, with a search for lower electronic states, in the DFT code, in which at least one calculation stopped for want of memory (132 atoms): 4,248 s on 16 vCPUs (AMD EPYC).", "r²SCAN single point, with a search for lower electronic states, in the DFT code (132 atoms): 178 s on one H200.", "r²SCAN single point, with a search for lower electronic states, in the DFT code (132 atoms): 156 s on one H100.", "PBEsol single point, with a search for lower electronic states, in the DFT code (132 atoms): 35 s on one H100.", "RPBE single point, with a search for lower electronic states, in the DFT code (132 atoms): 41 s on one H100."]}